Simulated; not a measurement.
{"formula": "FrTlF3", "space_group": "Fm-3m", "property": "Bader charges", "method": {"name": "r²SCAN, with Bader's analysis of the density", "program": "our DFT code", "known_error": "In our tests on over 100 crystals, our DFT code's and VASP's mean charges of an element differed by 0.01 e in the median, and by about 0.3 e at most, in perchlorates, where our DFT code's match a calculation with all the electrons."}, "notes": ["Sites are numbered by element in the order of the structure's list, and are given only where an element's atoms differ by 0.05 e or more.", "A Bader charge is not an oxidation state: in a salt it's usually smaller, and in an alloy it also counts how the atoms share the space.", "Our own script averages the atoms' charges, and gives any maximum of the density on a bond between two like atoms of a non-metal or metalloid to those atoms.", "The values leave out spin–orbit coupling.", "The remaining notes are on the crystal's structure and ground state.", "Nearly all the compounds of Fr from which the hull is built are copies of like elements' compounds, so a missing competing phase is likelier than usual.", "The gap of a halide in r²SCAN is typically 25 to 35% too narrow, by our tests."], "structure": {"cell": {"a": 9.632}, "sites": [["Fr", "8c", 0.25, 0.25, 0.25], ["Tl", "4a", 0, 0, 0], ["Tl", "4b", 0.5, 0.5, 0.5], ["F", "24e", 0.2259, 0, 0]], "relaxed_in": "r²SCAN", "starting_structure": "a guess, made by putting other elements into another crystal's structure, with its cell estimated from like compounds, by learned potentials and a fit to DFT's volumes"}, "values": {"mean_charges_e": {"Fr": 0.94, "Tl": 1.39, "F": -0.78}, "charges_of_unlike_sites_e": {"Tl1": 1.88, "Tl2": 0.9}, "mean_basin_volumes_Å3": {"Fr": 40.8, "Tl": 20.8, "F": 16.7}}, "ground_state": {"method": "r²SCAN", "program": "our DFT code", "energy_above_hull_meV_per_atom": 0, "magnetic_order": "none"}, "run_times": {"this_property": ["Our DFT code, r²SCAN single point with Bader charges (10 atoms, 6×6×6 k-mesh): 13 s on 4 vCPUs (Intel Xeon)."]}}